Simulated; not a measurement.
{"material": "P-3m1 CaMg₂As₂(10-11) on I-42d CdSiAs₂(110)", "family": "junctions of semiconductors and insulators", "design": {"substrate": "CdSiAs2", "film": "CaMg2As2", "fit": 1}, "method": "One abrupt interface between two stoichiometric slabs in vacuum, at 0 K, with the film strained to the substrate. Indices are on the axes of each space group's standard setting. Each crystal was relaxed beforehand in r²SCAN+rVV10 in VASP. The learned potential PET-MAD ranked its faces and endings, and with D3 chose the arrangement, and but for magnetic metals and some other magnets set the film's thinning and inner displacements and each slab's far face, which DFT holds as they are. r²SCAN+rVV10 in our DFT code (PAW, 480 eV, dipole correction) relaxed up to 6 Å on each side of the interface, and the same atoms of each slab alone, for up to three pairs of endings. The values are those of the pair with the highest work of separation less the cost of its two cuts, which is the potential's less what the bare slabs gain in DFT. Band edges are those of the unstrained bulk crystals in HSE06, plus any spin–orbit shift from r²SCAN in VASP, lined up by the atoms' potentials in each slab's middle, and followed to the interface along any field there.", "check_against_measurements": {"summary": "The valence offsets were compared with published measurements on 103 pairs, whatever face was measured, and the conduction offsets on 40, many of them derived from measured gaps. They were 0.91 and 0.93 eV off (root mean square). Half of the valence offsets were within 0.38 eV, but 19 missed by over 1 eV, and the worst by 3.9 eV. Sorted afterwards, those with a face that is said to be made neutral by a partly filled plane, or with a warning of a field, did no better than predicting no change, and those with a gap of over 6 eV were about 1.2 eV off. The work and the dipole are unchecked. About a fifth of the library was added after this comparison: most of its magnets, ordered alloys and semimetals, every crystal of over 24 atoms, and those with Pr, Nd or a noble gas.", "properties": {"valence offset": {"bar": "missed, with a mean error in a change of 0.92 eV, against a bar of 0.35 and 1.76 for predicting no change", "least_change_taken_as_resolved": "0.95 eV"}, "conduction offset": {"bar": "missed, with a mean error in a change of 0.70 eV, against a bar of 0.35 and 1.42 for predicting no change", "least_change_taken_as_resolved": "0.95 eV"}}}, "known_limit": "Our DFT code often warns that a k-mesh, which is shifted off Γ, lacks the crystal's symmetry. For 107 bulk crystals with that warning, the HSE06 gaps were within 0.1 eV of VASP's. Its effect on the slabs is untested.", "warnings": ["Nothing tests how far the two crystals would react in time, or whether this interface could be grown. Other faces, endings or oxygen contents can give very different values."], "substrate": {"formula": "CdSiAs2", "space_group": "I-42d", "lattice_lengths_A": [5.9, 5.9, 10.918], "face": "(110)", "cells_in_the_ending": 1, "outer_planes_before_relaxing": "CdSiAs, As at 0.3 Å, CdSiAs at 2.2 Å, As at 2.4 Å", "on_the_relaxed_bare_face": "each element's outermost atom lies at a depth of 0.0 Å for As, 0.9 Å for Cd and 1.0 Å for Si", "hse06_gap_eV": 1.45, "r2scan_rvv10_gap_without_spin_orbit_coupling_eV": 1.13, "spin_orbit_coupling_included": true, "bare_ionisation_energy_eV": 5.32, "bare_electron_affinity_eV": 3.87}, "film": {"formula": "CaMg2As2", "space_group": "P-3m1", "lattice_lengths_A": [4.335, 4.335, 7.099], "face": "(10-11)", "cells_in_the_ending": 1, "outer_planes_before_relaxing": "Mg, CaAs at 0.9 Å, As at 1.3 Å, Mg at 2.0 Å", "on_the_relaxed_bare_face": "each element's outermost atom lies at a depth of 0.0 Å for Mg, 0.5 Å for As and 0.9 Å for Ca", "note": "The lattice lengths are the unstrained crystal's, and the bare levels the strained film's.", "hse06_gap_eV": 1.84, "r2scan_rvv10_gap_without_spin_orbit_coupling_eV": 1.64, "spin_orbit_coupling_included": true, "bare_ionisation_energy_eV": 3.95, "bare_electron_affinity_eV": 2.11}, "fit": "4 cells of CaMg₂As₂(10-11) on 3 of CdSiAs₂(110), with [11-2-3] along [1-10], in 136.6 Å² and 252 atoms; the film is strained by +0.7% and −2.6% in the plane and +0.8% along its normal", "values": {"valence_offset_eV": 0.11, "conduction_offset_eV": 0.5, "work_of_separation_J_per_m2": 0.47, "shortest_distance_across_A": 2.51, "interface_dipole_eV": -1.26, "alignment": "between types I and II, as the two valence edges are nearly level"}, "standard_errors": {}, "definitions": {"valence_offset_eV": "The film's valence edge less the substrate's.", "conduction_offset_eV": "The film's conduction edge less the substrate's.", "work_of_separation_J_per_m2": "The energy to part the interface into two relaxed slabs, with the film still strained.", "shortest_distance_across_A": "The shortest distance between an atom of the substrate and one of the film.", "interface_dipole_eV": "How far joining raises the film's levels against the substrate's, from where a common vacuum level puts them."}, "search": ["the learned potential PET-MAD, with D3's dispersion, relaxed 32 placings, and has a work of separation of 0.56 J/m² for this one", "CdSiAs₂ ends, before relaxing and in one cell of its face, in CdSiAs, As at 0.3 Å, CdSiAs at 2.2 Å, As at 2.4 Å", "CaMg₂As₂ ends, before relaxing and in one cell of its face, in Mg, CaAs at 0.9 Å, As at 1.3 Å, Mg at 2.0 Å"], "other_endings": [], "bonding": "shortest distance across 2.51 Å (As–Si, the film's atom first); contacts within 1.17 times their covalent radii and 0.7 Å of both atoms' shortest: As–Si 0.7 per nm² at 2.51 Å, Mg–As 2.2 per nm² at 2.54–2.81 Å, As–As 0.7 per nm² at 2.55 Å, Ca–As 1.5 per nm² at 2.93–3.15 Å, Mg–Cd 0.7 per nm² at 2.95 Å, Ca–Si 0.7 per nm² at 2.97 Å, As–Cd 0.7 per nm² at 3.06 Å, Ca–Cd 0.7 per nm² at 3.41 Å", "structure": {"cell_A": [[5.066, 6.629, 0.0], [-15.546, 6.629, 0.0], [0.0, 0.0, 56.0]], "symbols": "As Cd Si As As Cd Si As As Cd Si As As Cd Si As As Cd Si As As Cd Si As As Cd Si As As Cd Si As As Cd Si As As Cd Si As As Cd Si As As Cd Si As As Cd Si As As Cd Si As As Cd Si As As Cd Si As As Cd Si As As Cd Si As As Cd Si As As Cd Si As As Cd Si As As Cd Si As As Cd Si As As Cd Si As As Cd Si As As Cd Si As As Cd Si As As Cd Si As As Cd Si As As Cd Si As As Cd Si As As Cd Si As As Cd Si As Mg As Ca As Mg Mg As Ca As Mg Mg As Ca As Mg Mg As Ca As Mg Mg As Ca As Mg Mg As Ca As Mg Mg As Ca As Mg Mg As Ca As Mg Mg As Ca As Mg Mg As Ca As Mg Mg As Ca As Mg Mg As Ca As Mg Mg As Ca As Mg Mg As Ca As Mg Mg As Ca As Mg Mg As Ca As Mg Mg As Ca As Mg Mg As Ca As Mg Mg As Ca As Mg Mg As Ca As Mg Mg As Ca As Mg Mg As Ca As Mg Mg As Ca As Mg Mg As Ca As Mg", "substrate_atoms": 132, "positions_from_the_learned_potential_A": [[-11.06, 6.02, 7.04], [-6.46, 10.22, 7.94], [-9.18, 6.77, 8.0], [-8.86, 9.07, 7.54], [-9.47, 12.35, 9.43], [-12.01, 6.61, 9.51], [-7.81, 3.35, 9.58], [-4.97, 9.23, 9.84], [-8.43, 9.27, 11.53], [-8.66, 6.65, 11.72], [-6.17, 9.94, 11.73], [-11.12, 5.67, 11.86], [-5.16, 8.98, 13.62], [-9.58, 9.94, 13.79], [-5.24, 6.63, 13.79], [-9.29, 12.56, 13.96], [-10.92, 5.93, 15.71], [-6.14, 9.94, 15.88], [-8.68, 6.63, 15.88], [-8.6, 8.98, 16.05], [-9.5, 12.3, 17.8], [-5.24, 6.63, 17.96], [-9.58, 9.94, 17.96], [-4.96, 9.25, 18.13], [-8.39, 9.25, 19.88], [-8.68, 6.63, 20.05], [-6.14, 9.94, 20.05], [-11.13, 5.67, 20.22], [-5.16, 8.98, 21.97], [-9.58, 9.94, 22.14], [-5.24, 6.63, 22.14], [-9.29, 12.56, 22.31], [-10.95, 5.94, 24.1], [-6.14, 9.94, 24.23], [-8.68, 6.61, 24.23], [-8.59, 8.98, 24.4], [-9.51, 12.37, 26.2], [-12.13, 6.67, 26.43], [-9.58, 10.0, 26.32], [-5.04, 9.31, 26.54], [-8.56, 9.58, 28.42], [-8.83, 7.02, 27.88], [-6.12, 9.84, 28.63], [-11.0, 5.66, 28.72], [2.68, 6.02, 7.04], [2.22, 3.59, 7.94], [4.56, 6.77, 8.0], [-0.19, 2.44, 7.54], [-0.79, 5.72, 9.43], [1.73, 6.61, 9.51], [-9.61, 9.98, 9.58], [-11.84, 9.23, 9.84], [0.25, 2.64, 11.53], [-15.53, 6.65, 11.72], [2.5, 3.31, 11.73], [2.62, 5.67, 11.86], [-12.03, 8.98, 13.62], [-0.9, 3.31, 13.79], [-12.11, 6.63, 13.79], [-0.62, 5.93, 13.96], [2.82, 5.93, 15.71], [2.53, 3.31, 15.88], [5.07, 6.63, 15.88], [0.08, 2.35, 16.05], [-0.82, 5.67, 17.8], [-12.11, 6.63, 17.96], [-0.9, 3.31, 17.96], [-11.83, 9.25, 18.13], [0.28, 2.62, 19.88], [5.07, 6.63, 20.05], [2.53, 3.31, 20.05], [2.61, 5.67, 20.22], [-12.03, 8.98, 21.97], [-0.9, 3.31, 22.14], [-12.11, 6.63, 22.14], [-0.62, 5.93, 22.31], [2.85, 5.92, 24.02], [-13.01, 9.94, 24.2], [-15.52, 6.65, 24.22], [0.09, 2.36, 24.32], [-0.85, 5.69, 26.12], [1.67, 6.49, 26.27], [-1.01, 3.35, 26.16], [-11.83, 9.27, 26.42], [0.16, 2.8, 28.07], [-0.41, 0.24, 28.26], [2.5, 3.37, 28.32], [2.39, 5.67, 28.6], [-4.19, 6.02, 7.04], [-4.65, 3.59, 7.94], [-2.31, 6.77, 8.0], [-1.99, 9.07, 7.54], [-7.66, 5.72, 9.43], [-5.14, 6.61, 9.51], [-0.94, 3.35, 9.58], [-3.17, 2.6, 9.84], [-1.56, 9.27, 11.53], [-1.79, 6.65, 11.72], [-4.37, 3.31, 11.73], [-4.25, 5.67, 11.86], [-3.36, 2.35, 13.62], [-2.71, 9.94, 13.79], [1.63, 6.63, 13.79], [-7.49, 5.93, 13.96], [-4.05, 5.93, 15.71], [-4.34, 3.31, 15.88], [-1.8, 6.63, 15.88], [-1.72, 8.98, 16.05], [-7.69, 5.67, 17.8], [1.63, 6.63, 17.96], [-2.71, 9.94, 17.96], [-3.15, 2.62, 18.13], [-1.52, 9.25, 19.88], [-1.8, 6.63, 20.05], [-4.34, 3.31, 20.05], [-4.26, 5.67, 20.22], [-3.36, 2.35, 21.97], [-2.71, 9.94, 22.14], [1.63, 6.63, 22.14], [-7.49, 5.93, 22.31], [-4.04, 5.9, 24.02], [-4.35, 3.27, 24.29], [-1.82, 6.67, 24.22], [-1.77, 9.02, 24.42], [-7.61, 5.61, 26.1], [-5.15, 6.69, 26.25], [-2.74, 9.83, 26.44], [-3.17, 2.48, 26.52], [-1.53, 9.14, 28.38], [-1.66, 6.36, 28.63], [-4.38, 3.37, 28.39], [-4.21, 5.66, 28.41], [0.56, 2.7, 48.96], [-12.51, 9.75, 48.48], [1.94, 5.99, 48.11], [-0.37, 0.48, 47.95], [-13.48, 7.45, 47.1], [-12.37, 10.11, 45.86], [1.77, 5.57, 45.11], [4.55, 6.75, 44.83], [-13.29, 7.92, 44.52], [0.84, 3.35, 43.82], [1.94, 5.98, 42.51], [4.4, 6.38, 41.76], [-13.43, 7.55, 41.49], [1.0, 3.76, 41.23], [-12.08, 10.78, 40.48], [4.56, 6.78, 39.16], [-13.58, 7.18, 38.41], [0.85, 3.38, 38.15], [-11.92, 11.19, 37.88], [2.2, 6.61, 37.13], [-13.42, 7.58, 35.82], [0.67, 3.03, 35.08], [-12.1, 10.83, 34.84], [-9.28, 11.98, 34.52], [-0.23, 0.76, 33.77], [0.83, 3.5, 32.47], [-12.22, 10.54, 31.92], [-9.51, 11.48, 31.31], [0.0, 1.16, 31.23], [-13.1, 8.48, 30.47], [-3.32, 4.35, 48.96], [-0.85, 4.78, 48.48], [-1.94, 7.65, 48.11], [-4.26, 2.13, 47.95], [-1.82, 2.48, 47.1], [-0.71, 5.14, 45.86], [-2.12, 7.22, 45.11], [0.66, 8.41, 44.83], [-1.63, 2.94, 44.52], [-3.05, 5.01, 43.82], [-1.95, 7.63, 42.51], [0.52, 8.03, 41.76], [-1.77, 2.58, 41.49], [-2.89, 5.41, 41.23], [-0.43, 5.81, 40.48], [0.68, 8.44, 39.16], [-1.92, 2.21, 38.41], [-3.04, 5.04, 38.15], [-0.26, 6.22, 37.88], [-1.69, 8.27, 37.13], [-1.76, 2.61, 35.82], [-3.18, 4.64, 34.98], [-0.42, 5.87, 34.77], [2.35, 7.03, 34.5], [-4.11, 2.45, 33.73], [-2.95, 5.19, 32.36], [-0.59, 5.58, 31.4], [2.25, 6.6, 31.35], [-3.9, 2.88, 30.8], [-1.28, 3.26, 30.27], [-7.21, 6.01, 48.96], [-4.73, 6.44, 48.48], [-5.83, 9.31, 48.11], [-8.14, 3.79, 47.95], [-5.7, 4.13, 47.1], [-4.59, 6.8, 45.86], [-6.01, 8.88, 45.11], [-3.22, 10.07, 44.83], [-5.52, 4.6, 44.52], [-6.94, 6.67, 43.82], [-5.83, 9.29, 42.51], [-3.37, 9.69, 41.76], [-5.66, 4.24, 41.49], [-6.77, 7.07, 41.23], [-4.31, 7.47, 40.48], [-3.21, 10.09, 39.16], [-5.81, 3.86, 38.41], [-6.92, 6.7, 38.15], [-4.15, 7.87, 37.88], [-5.57, 9.93, 37.13], [-5.65, 4.27, 35.82], [-7.06, 6.35, 35.23], [-4.27, 7.49, 34.84], [-1.49, 8.69, 34.51], [-7.98, 4.16, 33.86], [-6.87, 6.82, 32.68], [-4.42, 7.24, 31.94], [-1.78, 8.45, 31.39], [-7.84, 4.65, 31.35], [-5.46, 5.23, 30.57], [-11.1, 7.67, 48.96], [-8.62, 8.1, 48.48], [-9.72, 10.96, 48.11], [-12.03, 5.45, 47.95], [-9.59, 5.79, 47.1], [-8.48, 8.46, 45.86], [-9.89, 10.54, 45.11], [-7.11, 11.73, 44.83], [-9.4, 6.26, 44.52], [-10.82, 8.32, 43.82], [-9.72, 10.95, 42.51], [-7.26, 11.35, 41.76], [-9.55, 5.9, 41.49], [-10.66, 8.73, 41.23], [-8.2, 9.13, 40.48], [-7.09, 11.75, 39.16], [-9.7, 5.52, 38.41], [-10.81, 8.35, 38.15], [-8.03, 9.53, 37.88], [-9.46, 11.58, 37.13], [-9.54, 5.92, 35.82], [-10.98, 7.95, 35.09], [-8.18, 9.16, 34.86], [-5.39, 10.34, 34.56], [-11.89, 5.72, 33.82], [-10.76, 8.57, 32.59], [-8.3, 8.84, 31.9], [-5.49, 9.89, 31.52], [-11.85, 6.23, 31.02], [-9.24, 6.68, 30.78]], "relaxed_positions_A": [[-11.06, 6.02, 7.04], [-6.46, 10.22, 7.94], [-9.18, 6.77, 8.0], [-8.86, 9.07, 7.54], [-9.47, 12.35, 9.43], [-12.01, 6.61, 9.51], [-7.81, 3.35, 9.58], [-4.97, 9.23, 9.84], [-8.43, 9.27, 11.53], [-8.66, 6.65, 11.72], [-6.17, 9.94, 11.73], [-11.12, 5.67, 11.86], [-5.16, 8.98, 13.62], [-9.58, 9.94, 13.79], [-5.24, 6.63, 13.79], [-9.29, 12.56, 13.96], [-10.92, 5.93, 15.71], [-6.14, 9.94, 15.88], [-8.68, 6.63, 15.88], [-8.6, 8.98, 16.05], [-9.5, 12.3, 17.8], [-5.24, 6.63, 17.96], [-9.58, 9.94, 17.96], [-4.96, 9.25, 18.13], [-8.39, 9.25, 19.88], [-8.68, 6.63, 20.05], [-6.14, 9.94, 20.05], [-11.13, 5.67, 20.22], [-5.16, 8.98, 21.97], [-9.58, 9.94, 22.14], [-5.24, 6.63, 22.14], [-9.29, 12.56, 22.31], [-10.94, 5.98, 24.11], [-6.14, 9.98, 24.22], [-8.66, 6.62, 24.24], [-8.59, 8.99, 24.41], [-9.46, 12.4, 26.17], [-12.06, 6.67, 26.44], [-9.5, 10.05, 26.35], [-5.04, 9.32, 26.51], [-8.5, 9.63, 28.45], [-8.8, 7.08, 27.89], [-6.06, 9.83, 28.62], [-10.98, 5.65, 28.68], [2.68, 6.02, 7.04], [2.22, 3.59, 7.94], [4.56, 6.77, 8.0], [-0.19, 2.44, 7.54], [-0.79, 5.72, 9.43], [1.73, 6.61, 9.51], [-9.61, 9.98, 9.58], [-11.84, 9.23, 9.84], [0.25, 2.64, 11.53], [-15.53, 6.65, 11.72], [2.5, 3.31, 11.73], [2.62, 5.67, 11.86], [-12.03, 8.98, 13.62], [-0.9, 3.31, 13.79], [-12.11, 6.63, 13.79], [-0.62, 5.93, 13.96], [2.82, 5.93, 15.71], [2.53, 3.31, 15.88], [5.07, 6.63, 15.88], [0.08, 2.35, 16.05], [-0.82, 5.67, 17.8], [-12.11, 6.63, 17.96], [-0.9, 3.31, 17.96], [-11.83, 9.25, 18.13], [0.28, 2.62, 19.88], [5.07, 6.63, 20.05], [2.53, 3.31, 20.05], [2.61, 5.67, 20.22], [-12.03, 8.98, 21.97], [-0.9, 3.31, 22.14], [-12.11, 6.63, 22.14], [-0.62, 5.93, 22.31], [2.87, 5.89, 24.01], [-12.99, 9.91, 24.23], [-15.52, 6.66, 24.21], [0.1, 2.37, 24.34], [-0.9, 5.7, 26.15], [1.56, 6.61, 26.12], [-0.97, 3.36, 26.17], [-11.79, 9.32, 26.56], [0.23, 2.87, 28.16], [-0.29, 0.24, 28.2], [2.37, 3.87, 27.99], [2.36, 6.03, 28.57], [-4.19, 6.02, 7.04], [-4.65, 3.59, 7.94], [-2.31, 6.77, 8.0], [-1.99, 9.07, 7.54], [-7.66, 5.72, 9.43], [-5.14, 6.61, 9.51], [-0.94, 3.35, 9.58], [-3.17, 2.6, 9.84], [-1.56, 9.27, 11.53], [-1.79, 6.65, 11.72], [-4.37, 3.31, 11.73], [-4.25, 5.67, 11.86], [-3.36, 2.35, 13.62], [-2.71, 9.94, 13.79], [1.63, 6.63, 13.79], [-7.49, 5.93, 13.96], [-4.05, 5.93, 15.71], [-4.34, 3.31, 15.88], [-1.8, 6.63, 15.88], [-1.72, 8.98, 16.05], [-7.69, 5.67, 17.8], [1.63, 6.63, 17.96], [-2.71, 9.94, 17.96], [-3.15, 2.62, 18.13], [-1.52, 9.25, 19.88], [-1.8, 6.63, 20.05], [-4.34, 3.31, 20.05], [-4.26, 5.67, 20.22], [-3.36, 2.35, 21.97], [-2.71, 9.94, 22.14], [1.63, 6.63, 22.14], [-7.49, 5.93, 22.31], [-4.05, 5.91, 24.03], [-4.36, 3.29, 24.28], [-1.83, 6.66, 24.21], [-1.77, 9.01, 24.42], [-7.62, 5.61, 26.13], [-5.17, 6.69, 26.26], [-2.74, 9.83, 26.44], [-3.15, 2.53, 26.55], [-1.55, 9.17, 28.39], [-1.71, 6.41, 28.66], [-4.4, 3.38, 28.43], [-4.26, 5.67, 28.45], [0.42, 2.66, 48.97], [-12.65, 9.71, 48.49], [1.8, 5.95, 48.12], [-0.51, 0.44, 47.96], [-13.62, 7.41, 47.11], [-12.51, 10.07, 45.87], [1.63, 5.53, 45.12], [4.41, 6.71, 44.84], [-13.43, 7.87, 44.53], [0.69, 3.31, 43.83], [1.8, 5.94, 42.52], [4.26, 6.34, 41.77], [-13.57, 7.51, 41.5], [0.86, 3.72, 41.24], [-12.23, 10.74, 40.49], [4.42, 6.74, 39.17], [-13.72, 7.14, 38.42], [0.71, 3.34, 38.16], [-12.06, 11.15, 37.89], [2.06, 6.57, 37.14], [-13.56, 7.54, 35.83], [0.54, 2.99, 35.04], [-12.23, 10.76, 34.76], [-9.42, 11.93, 34.52], [-0.35, 0.73, 33.78], [0.69, 3.43, 32.44], [-12.39, 10.4, 31.65], [-9.62, 11.41, 31.35], [-0.2, 1.08, 31.22], [-13.37, 8.33, 30.4], [-3.46, 4.31, 48.97], [-0.99, 4.74, 48.49], [-2.09, 7.61, 48.12], [-4.4, 2.09, 47.96], [-1.96, 2.44, 47.11], [-0.85, 5.1, 45.87], [-2.26, 7.18, 45.12], [0.52, 8.37, 44.84], [-1.77, 2.9, 44.53], [-3.19, 4.97, 43.83], [-2.09, 7.59, 42.52], [0.38, 7.99, 41.77], [-1.92, 2.54, 41.5], [-3.03, 5.37, 41.24], [-0.57, 5.77, 40.49], [0.54, 8.4, 39.17], [-2.06, 2.17, 38.42], [-3.18, 5.0, 38.16], [-0.4, 6.17, 37.89], [-1.83, 8.23, 37.14], [-1.9, 2.57, 35.83], [-3.31, 4.59, 34.98], [-0.57, 5.83, 34.78], [2.22, 6.98, 34.5], [-4.25, 2.42, 33.74], [-3.11, 5.12, 32.35], [-0.72, 5.54, 31.42], [2.07, 6.57, 31.43], [-4.01, 2.85, 30.85], [-1.43, 3.25, 30.27], [-7.35, 5.97, 48.97], [-4.87, 6.4, 48.49], [-5.97, 9.26, 48.12], [-8.28, 3.75, 47.96], [-5.85, 4.09, 47.11], [-4.74, 6.76, 45.87], [-6.15, 8.84, 45.12], [-3.36, 10.03, 44.84], [-5.66, 4.56, 44.53], [-7.08, 6.63, 43.83], [-5.98, 9.25, 42.52], [-3.51, 9.65, 41.77], [-5.8, 4.2, 41.5], [-6.92, 7.03, 41.24], [-4.45, 7.43, 40.49], [-3.35, 10.05, 39.17], [-5.95, 3.82, 38.42], [-7.06, 6.66, 38.16], [-4.29, 7.83, 37.89], [-5.71, 9.89, 37.14], [-5.79, 4.23, 35.83], [-7.2, 6.3, 35.23], [-4.42, 7.45, 34.84], [-1.62, 8.64, 34.53], [-8.14, 4.1, 33.88], [-7.02, 6.74, 32.69], [-4.58, 7.17, 31.94], [-1.94, 8.39, 31.42], [-7.99, 4.56, 31.37], [-5.63, 5.19, 30.54], [-11.24, 7.63, 48.97], [-8.76, 8.06, 48.49], [-9.86, 10.92, 48.12], [-12.17, 5.41, 47.96], [-9.73, 5.75, 47.11], [-8.62, 8.41, 45.87], [-10.03, 10.5, 45.12], [-7.25, 11.68, 44.84], [-9.54, 6.22, 44.53], [-10.96, 8.28, 43.83], [-9.86, 10.91, 42.52], [-7.4, 11.31, 41.77], [-9.69, 5.86, 41.5], [-10.8, 8.69, 41.24], [-8.34, 9.09, 40.49], [-7.24, 11.71, 39.17], [-9.84, 5.48, 38.42], [-10.95, 8.31, 38.16], [-8.18, 9.49, 37.89], [-9.6, 11.54, 37.14], [-9.68, 5.88, 35.83], [-11.13, 7.91, 35.05], [-8.33, 9.11, 34.85], [-5.54, 10.3, 34.58], [-12.02, 5.68, 33.81], [-10.94, 8.45, 32.5], [-8.46, 8.76, 31.9], [-5.66, 9.79, 31.56], [-11.98, 6.18, 30.96], [-9.34, 6.6, 30.75]], "largest_force_eV_per_A": 0.073}, "run_times": ["structure search with the learned potential PET-MAD and D3 (252 atoms): 636 s on 16 vCPUs (AMD EPYC).", "r²SCAN+rVV10 potentials and edges of a bulk crystal in our DFT code, 2 runs (5 to 8 atoms): 8 to 9 s each on 16 vCPUs (AMD EPYC, Intel Xeon).", "HSE06 band edges of a bulk crystal in our DFT code, 2 runs (5 to 8 atoms): 8 to 12 s each on 16 vCPUs (AMD EPYC).", "r²SCAN+rVV10 relaxation of a slab in our DFT code, 3 runs (120 to 252 atoms): 184 to 3,342 s each on 16 vCPUs (Intel Xeon).", "r²SCAN+rVV10 single point of a slab in our DFT code (252 atoms): 527 s on 60 vCPUs (Intel Xeon).", "r²SCAN+rVV10 single point of a slab in our DFT code, 2 runs (120 to 132 atoms): 183 to 256 s each on 16 vCPUs (Intel Xeon)."]}